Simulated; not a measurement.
{"series": "Core-level shifts of the host's atoms around a guest on a site of Hf next to an interstitial H in hafnon, HfSiO₄", "what_changes": "the guest and the charge, and with them at times the shape or the kind of site", "about": "These values are gathered from the members' own records, and the series may have further members that aren't given here. A pair of members is compared in the methods that have both. The methods disagree on it if two put it in opposite orders, each by more than any stated margin, and it's otherwise too close to tell if one is within that margin. Signs are counted likewise. A percentage is null where the mean size is within the margin. Agreement between methods doesn't show that they're right.", "quantities": [{"quantity": "the O 1s shift of any O that is bonded to H, or else of the defect's own O, or else of the one whose bonds it changes most, or if our count of bonds finds none, of the one within 5.5 Å that has the largest initial-state shift, against its own site in the perfect crystal (or, if it's on none, the mean of the sites), in eV", "methods_and_checks": ["Each is a ΔSCF shift in VASP, with a whole core hole, on r²SCAN's structure in a cell of 180 sites, and is positive for a higher binding energy. A small v is a vacancy. This method missed its lab check: r²SCAN's shifts of hosts' atoms were a mean 56% off those measured for the same bonds at surfaces, at interfaces and in films, mostly too large at charged defects and too small at neutral ones, and its shifts of guests were 89% off. That of Si–H in silicon had the wrong sign, and no metal's line was checked."], "members": [{"member": "La_Hf–H_i(0)", "note": "The O is on or near a site of its own, 1.0 Å from the nearest part of the defect, and has 1 H at 1.00 Å, 1 Si at 1.70 Å, 1 Hf at 2.35 Å and 1 La at 2.58 Å.", "r²SCAN": 2.32, "HSE06": 2.35, "PBEsol": 2.15}, {"member": "Ti_Hf–H_i(+1)", "note": "The O is on or near a site of its own, 1.0 Å from the nearest part of the defect, and has 1 H at 0.99 Å, 1 Si at 1.71 Å, 1 Ti at 2.30 Å and 1 Hf at 2.46 Å.", "r²SCAN": 2.59, "HSE06": 2.64, "PBEsol": 2.41}, {"member": "Y_Hf–H_i(0)", "note": "The O is on or near a site of its own, 1.0 Å from the nearest part of the defect, and has 1 H at 0.99 Å, 1 Si at 1.69 Å, 1 Y at 2.35 Å and 1 Hf at 2.42 Å.", "r²SCAN": 2.4, "HSE06": 2.42, "PBEsol": 2.23}], "agreement": {"margin": 0.1, "all methods": {"on_each_member's_sign": {"agree": 3, "disagree": 0}, "on_each_pair's_order": {"agree": 2, "disagree": 0, "too_close_to_tell": 1}}, "HSE06 against r²SCAN": {"on_each_member's_sign": {"agree": 3, "disagree": 0}, "on_each_pair's_order": {"agree": 2, "disagree": 0, "too_close_to_tell": 1}, "mean_difference": 0.0333, "mean_absolute_difference_as_percent_of_the_mean_size": 1.4, "mean_absolute_difference_in_changes_between_members_as_percent_of_their_mean_size": 11.1}, "PBEsol against r²SCAN": {"on_each_member's_sign": {"agree": 3, "disagree": 0}, "on_each_pair's_order": {"agree": 2, "disagree": 0, "too_close_to_tell": 1}, "mean_difference": -0.173, "mean_absolute_difference_as_percent_of_the_mean_size": 7.1, "mean_absolute_difference_in_changes_between_members_as_percent_of_their_mean_size": 3.7}}}, {"quantity": "the Si 2p shift of the defect's own Si, or else of the one whose bonds it changes most, or if our count of bonds finds none, of the one within 5.5 Å that has the largest initial-state shift, against its own site in the perfect crystal (or, if it's on none, the mean of the sites), in eV", "methods_and_checks": ["Each is a ΔSCF shift in VASP, with a whole core hole, on r²SCAN's structure in a cell of 180 sites, and is positive for a higher binding energy. A small v is a vacancy. This method missed its lab check: r²SCAN's shifts of hosts' atoms were a mean 56% off those measured for the same bonds at surfaces, at interfaces and in films, mostly too large at charged defects and too small at neutral ones, and its shifts of guests were 89% off. That of Si–H in silicon had the wrong sign, and no metal's line was checked. In our tests on a few gas molecules, the frozen core of this PAW file for Si made Si 2p shifts about 10% larger than all-electron ΔSCF's in PySCF with bonds to F or Cl, and about 20% with bonds to O."], "members": [{"member": "La_Hf–H_i(0)", "note": "The Si is on or near a site of its own, 2.2 Å from the nearest part of the defect, and has 4 O at 1.58 to 1.70 Å. It was chosen for its initial-state shift. Another Si's initial-state shift in r²SCAN is the other way, -0.24 eV against this one's +0.40.", "r²SCAN": 0.45, "HSE06": 0.47, "PBEsol": 0.42}, {"member": "Ti_Hf–H_i(+1)", "note": "The Si is on or near a site of its own, 2.2 Å from the nearest part of the defect, and has 4 O at 1.60 to 1.71 Å. It was chosen for its initial-state shift.", "r²SCAN": 0.83, "HSE06": 0.85, "PBEsol": 0.78}, {"member": "Y_Hf–H_i(0)", "note": "The Si is on or near a site of its own, 2.2 Å from the nearest part of the defect, and has 4 O at 1.60 to 1.69 Å. It was chosen for its initial-state shift.", "r²SCAN": 0.57, "HSE06": 0.58, "PBEsol": 0.53}], "agreement": {"margin": 0.1, "all methods": {"on_each_member's_sign": {"agree": 3, "disagree": 0}, "on_each_pair's_order": {"agree": 3, "disagree": 0}}, "HSE06 against r²SCAN": {"on_each_member's_sign": {"agree": 3, "disagree": 0}, "on_each_pair's_order": {"agree": 3, "disagree": 0}, "mean_difference": 0.0167, "mean_absolute_difference_as_percent_of_the_mean_size": 2.7, "mean_absolute_difference_in_changes_between_members_as_percent_of_their_mean_size": 2.6}, "PBEsol against r²SCAN": {"on_each_member's_sign": {"agree": 3, "disagree": 0}, "on_each_pair's_order": {"agree": 3, "disagree": 0}, "mean_difference": -0.04, "mean_absolute_difference_as_percent_of_the_mean_size": 6.5, "mean_absolute_difference_in_changes_between_members_as_percent_of_their_mean_size": 5.3}}}]}